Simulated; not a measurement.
{"series": "Reactions of Pt(CH3)3Cp in the gas: exchange at Pt–Cp", "what_changes": "the other molecule", "about": "These values are gathered from the members' own records, and the series may have further members that aren't given here. A pair of members is compared in the methods that have both. The methods disagree on it if two put it in opposite orders, each by more than any stated margin, and it's otherwise too close to tell if one is within that margin. Signs are counted likewise. A percentage is null where the mean size is within the margin. Agreement between methods doesn't show that they're right.", "quantities": [{"quantity": "the reaction's enthalpy at 298 K, in kJ/mol", "methods_and_checks": ["Single points in def2-TZVPD in PySCF, on ωB97X-D3(BJ) structures (or in a few cases ωB97X-V's) that the learned potential OrbMol-v2 proposed, with harmonic thermal terms. Each is one reaction of free molecules in the gas, which was listed by rule, and the pair may react faster in another way. Against measurements on small molecules, ωB97M-V missed three of our five marks. Its reaction enthalpies are off by 7 kJ/mol on average (8%) in 27 cases with no transition metal, which passed, and by 20 (24%) in 14 with one, which missed. Its 16 rates of abstraction are off threefold on average, which passed. Its 12 other rates are off twentyfold, and their changes between like cases by 106%, which missed. The worst are its only two of transition metals: Ti(NMe2)4 with NH3 is ten million times too slow, for no known reason, and Fe(CO)4 with H2, which changes spin, 20,000 times too fast. Its 20 activation energies are off by 7 kJ/mol (42%), which missed. In that order CCSD(T), which lacks that Ti case, is off by 6%, 16%, elevenfold, eightfold and 21%. Four more cases have no calculated rate. Nearly all the rates are of silanes and germanes, and none is of Mo, W, Ru, Rh or Ir, nor of an exchange between centres, a silylation, an addition to an oxo or a transfer of O."], "members": [{"member": "Pt(CH3)3Cp + Al(CH3)3 → Pt(CH3)4 + Al(CH3)2Cp (Cp is cyclopentadienyl, C5H5)", "ωB97M-V": 128.2, "PW6B95-D3(BJ)": 118.9, "PBE0-D3(BJ)": 119.2, "r²SCAN-D4": 114.3}, {"member": "Pt(CH3)3Cp + AlCl3 → Pt(CH3)3Cl + AlCpCl2 (Cp is cyclopentadienyl, C5H5)", "note": "Its own record has doubts.", "ωB97M-V": 98.8, "PW6B95-D3(BJ)": 84.3, "PBE0-D3(BJ)": 85.5, "r²SCAN-D4": 83.8}, {"member": "Pt(CH3)3Cp + AlH3 → PtH(CH3)3 + AlH2Cp (Cp is cyclopentadienyl, C5H5)", "note": "Its own record has doubts.", "ωB97M-V": 87.4, "PBE0-D3(BJ)": 76.1, "r²SCAN-D4": 69.9}, {"member": "Pt(CH3)3Cp + CH3OH → Pt(CH3O)(CH3)3 + CpH (Cp is cyclopentadienyl, C5H5)", "ωB97M-V": 148.5, "PW6B95-D3(BJ)": 145.1, "PBE0-D3(BJ)": 143.6, "r²SCAN-D4": 125.8}, {"member": "Pt(CH3)3Cp + HBr → Pt(CH3)3Br + CpH (Cp is cyclopentadienyl, C5H5)", "ωB97M-V": 27.6, "PW6B95-D3(BJ)": 22.4, "PBE0-D3(BJ)": 18.9, "r²SCAN-D4": 13.2}, {"member": "Pt(CH3)3Cp + HCOOH → Pt(HCOO)(CH3)3 + CpH (Cp is cyclopentadienyl, C5H5)", "note": "Its own record has doubts.", "ωB97M-V": 48.7, "PW6B95-D3(BJ)": 50.1, "PBE0-D3(BJ)": 51.3, "r²SCAN-D4": 33.5}, {"member": "Pt(CH3)3Cp + HCl → Pt(CH3)3Cl + CpH (Cp is cyclopentadienyl, C5H5)", "note": "Its own record has doubts.", "ωB97M-V": 47.8, "PW6B95-D3(BJ)": 43.6, "PBE0-D3(BJ)": 40.7, "r²SCAN-D4": 32.7}, {"member": "Pt(CH3)3Cp + HI → Pt(CH3)3I + CpH (Cp is cyclopentadienyl, C5H5)", "ωB97M-V": 16.9, "PW6B95-D3(BJ)": 9.3, "PBE0-D3(BJ)": 5.1, "r²SCAN-D4": 0.9}, {"member": "Pt(CH3)3Cp + N2H4 → Pt(NH2NH)(CH3)3 + CpH (Cp is cyclopentadienyl, C5H5)", "ωB97M-V": 138.6, "PW6B95-D3(BJ)": 138.2, "PBE0-D3(BJ)": 133.7, "r²SCAN-D4": 119.4}, {"member": "Pt(CH3)3Cp + SiH4 → Pt(SiH3)(CH3)3 + CpH (Cp is cyclopentadienyl, C5H5)", "note": "Its own record has doubts.", "ωB97M-V": 75.9, "PW6B95-D3(BJ)": 74.1, "PBE0-D3(BJ)": 67.9, "r²SCAN-D4": 71.4}], "agreement": {"margin": 4.0, "all methods": {"on_each_member's_sign": {"agree": 9, "disagree": 0, "too_close_to_tell": 1}, "on_each_pair's_order": {"agree": 43, "disagree": 0, "too_close_to_tell": 2}}, "PBE0-D3(BJ) against ωB97M-V": {"on_each_member's_sign": {"agree": 10, "disagree": 0}, "on_each_pair's_order": {"agree": 44, "disagree": 0, "too_close_to_tell": 1}, "mean_difference": -7.64, "mean_absolute_difference_as_percent_of_the_mean_size": 10.0, "mean_absolute_difference_in_changes_between_members_as_percent_of_their_mean_size": 9.1}, "r²SCAN-D4 against ωB97M-V": {"on_each_member's_sign": {"agree": 9, "disagree": 0, "too_close_to_tell": 1}, "on_each_pair's_order": {"agree": 43, "disagree": 0, "too_close_to_tell": 2}, "mean_difference": -15.3, "mean_absolute_difference_as_percent_of_the_mean_size": 18.8, "mean_absolute_difference_in_changes_between_members_as_percent_of_their_mean_size": 8.7}, "PW6B95-D3(BJ) against ωB97M-V": {"on_each_member's_sign": {"agree": 9, "disagree": 0}, "on_each_pair's_order": {"agree": 35, "disagree": 0, "too_close_to_tell": 1}, "mean_difference": -5.0, "mean_absolute_difference_as_percent_of_the_mean_size": 6.5, "mean_absolute_difference_in_changes_between_members_as_percent_of_their_mean_size": 9.7}}}, {"quantity": "the enthalpy of the fastest path's highest saddle over the free reactants at 298 K, in kJ/mol", "methods_and_checks": ["Single points in def2-TZVPD in PySCF, on ωB97X-D3(BJ) structures (or in a few cases ωB97X-V's) that the learned potential OrbMol-v2 proposed, with harmonic thermal terms. Each is one reaction of free molecules in the gas, which was listed by rule, and the pair may react faster in another way. Against measurements on small molecules, ωB97M-V missed three of our five marks. Its reaction enthalpies are off by 7 kJ/mol on average (8%) in 27 cases with no transition metal, which passed, and by 20 (24%) in 14 with one, which missed. Its 16 rates of abstraction are off threefold on average, which passed. Its 12 other rates are off twentyfold, and their changes between like cases by 106%, which missed. The worst are its only two of transition metals: Ti(NMe2)4 with NH3 is ten million times too slow, for no known reason, and Fe(CO)4 with H2, which changes spin, 20,000 times too fast. Its 20 activation energies are off by 7 kJ/mol (42%), which missed. In that order CCSD(T), which lacks that Ti case, is off by 6%, 16%, elevenfold, eightfold and 21%. Four more cases have no calculated rate. Nearly all the rates are of silanes and germanes, and none is of Mo, W, Ru, Rh or Ir, nor of an exchange between centres, a silylation, an addition to an oxo or a transfer of O."], "members": [{"member": "Pt(CH3)3Cp + Al(CH3)3 → Pt(CH3)4 + Al(CH3)2Cp (Cp is cyclopentadienyl, C5H5)", "ωB97M-V": 48.6, "PW6B95-D3(BJ)": 36.9, "PBE0-D3(BJ)": 43.5, "r²SCAN-D4": 34.8}, {"member": "Pt(CH3)3Cp + AlCl3 → Pt(CH3)3Cl + AlCpCl2 (Cp is cyclopentadienyl, C5H5)", "note": "Its own record has doubts.", "ωB97M-V": -14.4, "PBE0-D3(BJ)": -22.1, "r²SCAN-D4": -25.1}, {"member": "Pt(CH3)3Cp + AlH3 → PtH(CH3)3 + AlH2Cp (Cp is cyclopentadienyl, C5H5)", "note": "Its own record has doubts.", "ωB97M-V": 8.1, "PW6B95-D3(BJ)": -3.6, "PBE0-D3(BJ)": -2.1, "r²SCAN-D4": -8.0}, {"member": "Pt(CH3)3Cp + CH3OH → Pt(CH3O)(CH3)3 + CpH (Cp is cyclopentadienyl, C5H5)", "ωB97M-V": 91.3, "PW6B95-D3(BJ)": 92.3, "PBE0-D3(BJ)": 80.0, "r²SCAN-D4": 57.3}, {"member": "Pt(CH3)3Cp + HBr → Pt(CH3)3Br + CpH (Cp is cyclopentadienyl, C5H5)", "ωB97M-V": 74.4, "PW6B95-D3(BJ)": 64.4, "PBE0-D3(BJ)": 58.4, "r²SCAN-D4": 50.0}, {"member": "Pt(CH3)3Cp + HCOOH → Pt(HCOO)(CH3)3 + CpH (Cp is cyclopentadienyl, C5H5)", "note": "Its own record has doubts.", "ωB97M-V": 72.9, "PW6B95-D3(BJ)": 74.2, "PBE0-D3(BJ)": 57.9, "r²SCAN-D4": 33.2}, {"member": "Pt(CH3)3Cp + HI → Pt(CH3)3I + CpH (Cp is cyclopentadienyl, C5H5)", "ωB97M-V": 79.3, "PW6B95-D3(BJ)": 65.8, "PBE0-D3(BJ)": 52.7, "r²SCAN-D4": 44.2}, {"member": "Pt(CH3)3Cp + N2H4 → Pt(NH2NH)(CH3)3 + CpH (Cp is cyclopentadienyl, C5H5)", "ωB97M-V": 93.1, "PW6B95-D3(BJ)": 94.2, "PBE0-D3(BJ)": 73.9, "r²SCAN-D4": 54.1}, {"member": "Pt(CH3)3Cp + SiH4 → Pt(SiH3)(CH3)3 + CpH (Cp is cyclopentadienyl, C5H5)", "note": "Its own record has doubts.", "ωB97M-V": 139.9, "PW6B95-D3(BJ)": 132.3, "PBE0-D3(BJ)": 112.2, "r²SCAN-D4": 107.8}], "agreement": {"margin": 4.0, "all methods": {"on_each_member's_sign": {"agree": 8, "disagree": 1}, "on_each_pair's_order": {"agree": 31, "disagree": 3, "too_close_to_tell": 2}}, "PBE0-D3(BJ) against ωB97M-V": {"on_each_member's_sign": {"agree": 8, "disagree": 0, "too_close_to_tell": 1}, "on_each_pair's_order": {"agree": 32, "disagree": 2, "too_close_to_tell": 2}, "mean_difference": -15.4, "mean_absolute_difference_as_percent_of_the_mean_size": 22.3, "mean_absolute_difference_in_changes_between_members_as_percent_of_their_mean_size": 17.6}, "r²SCAN-D4 against ωB97M-V": {"on_each_member's_sign": {"agree": 8, "disagree": 1}, "on_each_pair's_order": {"agree": 32, "disagree": 1, "too_close_to_tell": 3}, "mean_difference": -27.2, "mean_absolute_difference_as_percent_of_the_mean_size": 39.4, "mean_absolute_difference_in_changes_between_members_as_percent_of_their_mean_size": 24.8}, "PW6B95-D3(BJ) against ωB97M-V": {"on_each_member's_sign": {"agree": 7, "disagree": 0, "too_close_to_tell": 1}, "on_each_pair's_order": {"agree": 24, "disagree": 1, "too_close_to_tell": 3}, "mean_difference": -6.39, "mean_absolute_difference_as_percent_of_the_mean_size": 9.5, "mean_absolute_difference_in_changes_between_members_as_percent_of_their_mean_size": 17.3}}}]}